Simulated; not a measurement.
{"series": "Pairs of Sr on a site of Hf with a defect on a site of Hf in polar Hf0.5Zr0.5O2 with its cations ordered, at the charge -1", "what_changes": "the partner", "about": "These values are gathered from the members' own records, and the series may have further members that aren't given here. A pair of members is compared in the methods that have both. The methods disagree on it if two put it in opposite orders, each by more than any stated margin, and it's otherwise too close to tell if one is within that margin. Signs are counted likewise. A percentage is null where the mean size is within the margin. Agreement between methods doesn't show that they're right.", "quantities": [{"quantity": "the relaxation volume with the Fermi level tied to the valence band's edge, in Å³", "methods_and_checks": ["Plane-wave PAW DFT, from supercells' stresses, with each method on its own lattice. Against measurements, and as a share of their mean size, HSE06 missed the volumes of 12 dopants in Si, Ge, GaAs and diamond by 20% on average, the pressure shifts of 16 levels in Si, Ge, GaAs and InP by 19%, and the traceless dipoles of 6 defects in Si and diamond by 26%, with every clear sign right. Most of those levels' shifts are largely the band's own. No other host was checked, and so no oxide or nitride."], "members": [{"member": "Sc on a site of Hf", "HSE06": 14.0, "DD-r²SCAN": 13.7, "r²SCAN": 14.1}, {"member": "Ta on a site of Hf", "HSE06": 10.6, "DD-r²SCAN": 10.6, "r²SCAN": 11.0}, {"member": "W on a site of Hf", "HSE06": 9.9, "DD-r²SCAN": 10.1, "r²SCAN": 10.6}, {"member": "Y on a site of Hf", "HSE06": 20.5, "DD-r²SCAN": 20.4, "r²SCAN": 20.9}], "agreement": {"margin": 0.7, "all methods": {"on_each_member's_sign": {"agree": 4, "disagree": 0}, "on_each_pair's_order": {"agree": 5, "disagree": 0, "too_close_to_tell": 1}}, "DD-r²SCAN against HSE06": {"on_each_member's_sign": {"agree": 4, "disagree": 0}, "on_each_pair's_order": {"agree": 5, "disagree": 0, "too_close_to_tell": 1}, "mean_difference": -0.05, "mean_absolute_difference_as_percent_of_the_mean_size": 1.1, "mean_absolute_difference_in_changes_between_members_as_percent_of_their_mean_size": 4.5}, "r²SCAN against HSE06": {"on_each_member's_sign": {"agree": 4, "disagree": 0}, "on_each_pair's_order": {"agree": 5, "disagree": 0, "too_close_to_tell": 1}, "mean_difference": 0.4, "mean_absolute_difference_as_percent_of_the_mean_size": 2.9, "mean_absolute_difference_in_changes_between_members_as_percent_of_their_mean_size": 5.1}}}]}